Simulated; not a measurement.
{"formula": "KAg3Po2", "space_group": "C2/m", "property": "orbital make-up of the electronic states", "method": {"name": "r²SCAN+rVV10, with Löwdin's projections of the states", "program": "our DFT code", "known_error": "In our tests on 61 crystals, our DFT code and VASP agreed within 0.05 eV on a centre and 1 point on a share nine times in ten, but another choice of orbitals often changes a share by 10 to 60% of itself, and typically moves a centre by 0.1 eV, or by 0.3 for an early metal's d and 0.7 for a metal's p."}, "notes": ["Our DFT code projects the states on free atoms' orbitals, made orthogonal by Löwdin's method, and our own script averages over energy, so counts and shares are approximate.", "A shell's centre is the mean energy of the middle 80% of its filled states, over all its element's atoms, and its marks are the means around their 10% and 90% points. Its count includes its share of the bonds, so a formally empty shell has one too.", "Energies are from the Fermi level, and states are counted down to −12 eV, or −17 for K 3p and Po 6p. A shell may have gaps between its marks, so its centre is a mean and needn't be a level. Weight in a distant band can pull a mark far out, and the centre too.", "Densities of states are of both spins, and are converged to about 5%, except beside narrow peaks and in dips. Those at the Fermi level are averaged over about 0.1 eV, so beside a steep edge they take in its tail.", "The empty d shell of K isn't projected on, though those of Ca, Sr and Ba are. So the other atoms' figures take in part of that weight, and can read up to about a fifth higher than they would beside one of those three.", "The rest of the states lies in shells that aren't named, such as most elements' outer s, or in no orbital, as between the atoms. Most metals' empty p shells aren't projected on, so their neighbours' counts and shares take in part of that weight.", "These states are calculated without spin–orbit coupling, which would split Po 6p.", "The remaining notes are on the crystal's structure and ground state.", "Rough estimates, from structures that learned potentials relaxed, put some other structures of this formula higher, and DFT didn't calculate them.", "Nearly all the compounds of Po from which the hull is built are copies of like elements' compounds, so a missing competing phase is likelier than usual."], "caution": "The crystal's structure or ground state is in some doubt; see the notes after the results.", "values": {"filled_shells": {"K 3p": {"electrons_per_atom": 6.0, "centre_eV": -14.88, "lower_mark_eV": -14.9, "upper_mark_eV": -14.8}, "Ag 4d": {"electrons_per_atom": 9.9, "centre_eV": -4.5, "lower_mark_eV": -5.5, "upper_mark_eV": -3.3}, "Po 6p": {"electrons_per_atom": 4.8, "centre_eV": -2.54, "lower_mark_eV": -5.2, "upper_mark_eV": -0.7}}, "states_at_the_fermi_level_per_eV_per_atom": 0.014, "mean_states_per_eV_per_atom_in_ranges_from_the_fermi_level": {"−1.5 to 0 eV": 0.44, "−0.3 to 0 eV": 0.13, "0 to 0.3 eV": 0.006, "0 to 1.5 eV": 0.11}, "shares_at_the_fermi_level_percent": {"Po 6p": 82, "Ag 4d": 14, "the rest": 4}, "states_at_the_fermi_level_per_eV_per_atom_of_its_element": {"Ag 4d": 0.004, "Po 6p": 0.035}}, "structure": {"cell": {"a": 17.658, "b": 4.617, "c": 9.163, "beta": 113.4}, "sites": [["K", "4i", 0.1343, 0, 0.0486], ["Ag", "4i", 0.059, 0, 0.4175], ["Ag", "4i", 0.3053, 0, 0.5293], ["Ag", "4i", 0.4167, 0, 0.3799], ["Po", "4i", 0.2064, 0, 0.7169], ["Po", "4i", 0.4788, 0, 0.7886]], "relaxed_in": "r²SCAN+rVV10", "starting_structure": "a guess, made by putting other elements into another crystal's structure, with its cell estimated from like compounds, by learned potentials and a fit to DFT's volumes"}, "ground_state": {"method": "r²SCAN+rVV10", "program": "our DFT code", "energy_above_hull_meV_per_atom": 10, "magnetic_order": "none"}, "notes_on_the_results": {"notes": ["Within 1.5 eV of the Fermi level the density of states, per eV and atom and averaged over about 0.1 eV, is highest (0.81) at the lower end of that range. Within 1.5 eV of the Fermi level it is lowest (0.006) at +0.15 eV.", "The remaining notes are on the crystal's structure and ground state.", "The ground state's bands, in r²SCAN+rVV10, touch or overlap only slightly, and that functional can close a real gap."]}, "run_times": {"this_property": ["Our DFT code, r²SCAN+rVV10 single point with density of states (12 atoms, 320 k-points, 1,800-point k-mesh for the density of states): 2.2 min on 16 vCPUs (Intel Xeon)."]}}